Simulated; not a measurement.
{"formula": "Ra2AgF8", "space_group": "Immm", "property": "band gap", "method": {"name": "HSE06, without phonons or spin–orbit coupling, but for the values that name the coupling", "program": "dft", "known_error": "We have no test on such magnets, and in our tests on 44 magnetic insulators of 3d metals HSE06 missed the measured gap by 0.7 eV on average."}, "notes": ["Whether the gap is direct is judged in the zone of the magnetic cell, which is twice as large as the crystal's primitive cell and folds its bands.", "That is with the moments along c, and is only an estimate, since a magnet's band edges may be other states in the two methods.", "The remaining notes are on the crystal's structure and ground state.", "Nearly all the compounds of Ra from which the hull is built are copies of like elements' compounds, so a missing competing phase is likelier than usual.", "r²SCAN can choose the wrong magnetic order, or give one to a crystal that really has none."], "caution": "The crystal's structure or ground state is in some doubt; see the notes after the results.", "structure": {"cell": {"a": 4.859, "b": 5.335, "c": 13.745}, "sites": [["Ag", "2a", 0, 0, 0], ["Ra", "4i", 0, 0, 0.3282], ["F", "4h", 0, 0.3145, 0.5], ["F", "4j", 0.5, 0, 0.2253], ["F", "8l", 0, 0.2455, 0.1041]], "relaxed_in": "r²SCAN", "starting_structure": "a guess, made by putting other elements into another crystal's structure, with its cell estimated from like compounds, by learned potentials and a fit to DFT's volumes"}, "values": {"band_gap_eV": 2.79, "gap_type": "indirect, but nearly direct", "least_direct_gap_eV": 2.81, "band_gap_with_spin_orbit_eV": 2.78, "sizes_of_the_largest_moments_within_atomic_spheres_μB": {"F": 0.48}}, "ground_state": {"method": "r²SCAN", "program": "dft", "energy_above_hull_meV_per_atom": 34, "band_gap_eV": 0.86, "band_gap_with_spin_orbit_eV": 0.85, "magnetic_order": "antiferromagnetic", "kind_of_order_is_decided_in_this_method": false}, "notes_on_the_results": {"notes": ["The gap with spin–orbit coupling is HSE06's, less the 0.01 eV that the coupling takes from the gap in r²SCAN on this structure.", "The remaining notes are on the crystal's structure and ground state.", "The magnetic order is undecided, since the lowest states are too close to rank with confidence.", "The gap depends on the order: in r²SCAN and on the same k-points, another state, with a net moment of 1.0 μB per formula unit, has a gap that is 0.18 eV narrower."]}, "run_times": {"this_property": ["HSE06 single point with band energies (22 atoms, 15 k-points, bands at 7 k-points, spin-polarised): 56 s on 32 vCPUs (Intel Xeon)."]}}